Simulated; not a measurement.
{"material": "R-3m ScAlCO(10-11) on I-42d ZnCN₂(110)", "family": "junctions of semiconductors and insulators", "design": {"substrate": "ZnCN2", "film": "ScAlCO", "fit": 1}, "method": "One abrupt interface between two stoichiometric slabs in vacuum, at 0 K, with the film strained to the substrate. Indices are on the axes of each space group's standard setting. Each crystal was relaxed beforehand in r²SCAN+rVV10 in VASP. The learned potential PET-MAD ranked its faces and endings, and with D3 chose the arrangement, and but for magnetic metals and some other magnets set the film's thinning and inner displacements and each slab's far face, which DFT holds as they are. r²SCAN+rVV10 in our DFT code (PAW, 480 eV, dipole correction) relaxed up to 6 Å on each side of the interface, and the same atoms of each slab alone, for up to three pairs of endings. The values are those of the pair with the highest work of separation less the cost of its two cuts, which is the potential's less what the bare slabs gain in DFT. Band edges are those of the unstrained bulk crystals in HSE06, plus any spin–orbit shift from r²SCAN in VASP, lined up by the atoms' potentials in each slab's middle, and followed to the interface along any field there.", "check_against_measurements": {"summary": "The valence offsets were compared with published measurements on 103 pairs, whatever face was measured, and the conduction offsets on 40, many of them derived from measured gaps. They were 0.91 and 0.93 eV off (root mean square). Half of the valence offsets were within 0.38 eV, but 19 missed by over 1 eV, and the worst by 3.9 eV. Sorted afterwards, those with a face that is said to be made neutral by a partly filled plane, or with a warning of a field, did no better than predicting no change, and those with a gap of over 6 eV were about 1.2 eV off. The work and the dipole are unchecked. About a fifth of the library was added after this comparison: most of its magnets, ordered alloys and semimetals, every crystal of over 24 atoms, and those with Pr, Nd or a noble gas.", "properties": {"valence offset": {"bar": "missed, with a mean error in a change of 0.92 eV, against a bar of 0.35 and 1.76 for predicting no change", "least_change_taken_as_resolved": "0.95 eV"}, "conduction offset": {"bar": "missed, with a mean error in a change of 0.70 eV, against a bar of 0.35 and 1.42 for predicting no change", "least_change_taken_as_resolved": "0.95 eV"}}}, "known_limit": "Our DFT code often warns that a k-mesh, which is shifted off Γ, lacks the crystal's symmetry. For 107 bulk crystals with that warning, the HSE06 gaps were within 0.1 eV of VASP's. Its effect on the slabs is untested.", "warnings": ["Nothing tests how far the two crystals would react in time, or whether this interface could be grown. Other faces, endings or oxygen contents can give very different values."], "caution": "Some of these results are doubtful; see the notes after them.", "substrate": {"formula": "ZnCN2", "space_group": "I-42d", "lattice_lengths_A": [8.693, 8.693, 5.449], "face": "(110)", "cells_in_the_ending": 1, "outer_planes_before_relaxing": "N, ZnC at 0.5 Å, N₂ at 0.8 Å, ZnC at 1.1 Å", "on_the_relaxed_bare_face": "each element's outermost atom lies at a depth of 0.0 Å for N, 0.3 Å for C and 0.9 Å for Zn", "hse06_gap_eV": 4.92, "r2scan_rvv10_gap_without_spin_orbit_coupling_eV": 3.79, "spin_orbit_coupling_included": true, "bare_ionisation_energy_eV": 7.4, "bare_electron_affinity_eV": 2.48}, "film": {"formula": "ScAlCO", "space_group": "R-3m", "lattice_lengths_A": [3.268, 3.268, 30.049], "face": "(10-11)", "cells_in_the_ending": 2, "outer_planes_before_relaxing": "Sc, Al₂O₂ at 0.6 Å, C₂ at 1.1 Å, Sc₂ at 1.4 Å", "on_the_relaxed_bare_face": "each element's outermost atom lies at a depth of 0.0 Å for Sc, 0.4 Å for O, 0.8 Å for Al and 1.0 Å for C", "note": "The lattice lengths are the unstrained crystal's, and the bare levels the strained film's.", "hse06_gap_eV": 1.17, "r2scan_rvv10_gap_without_spin_orbit_coupling_eV": 0.6, "spin_orbit_coupling_included": false, "bare_ionisation_energy_eV": 3.27, "bare_electron_affinity_eV": 2.1}, "fit": "2 cells of ScAlCO(10-11) on 2 of ZnCN₂(110), with [1-210] along [1-1-1], in 67.0 Å² and 224 atoms; the film is strained by +4.6% and −2.7% in the plane and −0.2% along its normal", "values": {"valence_offset_eV": 2.3, "conduction_offset_eV": -1.45, "work_of_separation_J_per_m2": 1.56, "shortest_distance_across_A": 2.0, "interface_dipole_eV": -1.83, "alignment": "straddling (type I), with the lower conduction edge in ScAlCO and the higher valence edge in ScAlCO"}, "standard_errors": {}, "definitions": {"valence_offset_eV": "The film's valence edge less the substrate's.", "conduction_offset_eV": "The film's conduction edge less the substrate's.", "work_of_separation_J_per_m2": "The energy to part the interface into two relaxed slabs, with the film still strained.", "shortest_distance_across_A": "The shortest distance between an atom of the substrate and one of the film.", "interface_dipole_eV": "How far joining raises the film's levels against the substrate's, from where a common vacuum level puts them."}, "search": ["the learned potential PET-MAD, with D3's dispersion, relaxed 32 placings, and has a work of separation of 1.55 J/m² for this one", "ZnCN₂ ends, before relaxing and in one cell of its face, in N, ZnC at 0.5 Å, N₂ at 0.8 Å, ZnC at 1.1 Å", "ScAlCO(10-11) is made neutral by a partly filled outer plane, and ends, before relaxing and in 2 cells of its face, in Sc, Al₂O₂ at 0.6 Å, C₂ at 1.1 Å, Sc₂ at 1.4 Å"], "other_endings": [], "bonding": "shortest distance across 2.00 Å (Al–N, the film's atom first); contacts within 1.17 times their covalent radii and 0.7 Å of both atoms' shortest: Al–N 3.0 per nm² at 2.00–2.01 Å, C–Zn 3.0 per nm² at 2.01–2.10 Å, O–Zn 1.5 per nm² at 2.09 Å, Sc–N 6.0 per nm² at 2.32–2.67 Å, Al–Zn 1.5 per nm² at 2.44 Å, Sc–C 4.5 per nm² at 2.73–2.86 Å", "structure": {"cell_A": [[-2.725, 6.147, 0.0], [-8.174, -6.147, 0.0], [0.0, 0.0, 53.76]], "symbols": "N C Zn N N Zn C N N C Zn N N Zn C N N C Zn N N Zn C N N C Zn N N Zn C N N C Zn N N Zn C N N C Zn N N Zn C N N C Zn N N Zn C N N C Zn N N Zn C N N C Zn N N Zn C N N C Zn N N Zn C N N C Zn N N Zn C N N C Zn N N Zn C N Sc O O Al Al C C Sc Sc C C Al Al O O Sc Sc O O Al Al C C Sc Sc C C Al Al O O Sc Sc O O Al Al C C Sc Sc C C Al Al O O Sc Sc O O Al Al C C Sc Sc C C Al Al O O Sc Sc O O Al Al C C Sc Sc C C Al Al O O Sc Sc O O Al Al C C Sc Sc C C Al Al O O Sc Sc O O Al Al C C Sc Sc C C Al Al O O Sc Sc O O Al Al C C Sc Sc C C Al Al O O Sc", "substrate_atoms": 96, "positions_from_the_learned_potential_A": [[-1.75, 1.43, 6.89], [-8.83, -4.32, 7.12], [-7.57, -2.03, 7.7], [-7.67, -3.89, 7.32], [-9.11, -0.87, 7.64], [-3.41, 1.15, 7.76], [-10.23, -1.21, 7.99], [-3.16, 4.68, 8.43], [-3.21, 1.42, 9.82], [-2.09, 1.14, 10.21], [-6.13, -1.18, 10.41], [-0.97, 0.79, 10.57], [-7.75, -2.3, 10.66], [-7.51, -4.31, 10.91], [-8.85, -1.92, 11.02], [-9.96, -1.6, 11.43], [-4.52, 1.61, 12.89], [-3.41, 1.95, 13.28], [-2.04, 4.33, 13.41], [-2.29, 2.33, 13.61], [-6.38, -0.74, 13.77], [-0.68, 1.26, 13.97], [-7.49, -1.13, 14.1], [-8.61, -1.46, 14.49], [-8.61, -4.69, 15.97], [-4.77, 1.13, 16.35], [-8.85, -1.26, 16.48], [-3.65, 0.74, 16.69], [-2.29, 3.81, 16.84], [-2.04, 1.82, 17.04], [-3.41, 4.2, 17.18], [-7.24, -1.61, 17.56], [-1.73, 1.61, 19.0], [-8.82, -4.2, 19.46], [-7.54, -1.82, 19.51], [-7.74, -3.8, 19.86], [-9.11, -0.72, 20.01], [-3.31, 1.12, 19.95], [-10.25, -1.05, 20.27], [-3.23, 4.82, 20.59], [-3.07, 1.49, 21.99], [-2.19, 1.1, 22.71], [-6.27, -1.1, 22.51], [-1.29, 0.64, 23.42], [-7.94, -2.23, 22.91], [-6.55, -3.35, 23.92], [-9.08, -2.07, 23.27], [-2.09, 4.26, 23.62], [-7.2, 1.43, 6.89], [-6.1, 1.83, 7.12], [-4.85, 4.11, 7.7], [-4.94, 2.26, 7.32], [-3.66, -0.87, 7.64], [-8.86, 1.15, 7.76], [-4.78, -1.21, 7.99], [-5.88, -1.47, 8.43], [-8.66, 1.42, 9.82], [-7.54, 1.14, 10.21], [-3.4, 4.97, 10.41], [-6.42, 0.79, 10.57], [-5.02, 3.85, 10.66], [-4.78, 1.84, 10.91], [-3.4, -1.92, 11.02], [-4.51, -1.6, 11.43], [-7.24, -4.53, 12.89], [-6.13, -4.2, 13.28], [-4.77, -1.82, 13.41], [-7.74, 2.33, 13.61], [-3.65, 5.41, 13.77], [-6.13, 1.26, 13.97], [-2.04, -1.13, 14.1], [-3.16, -1.46, 14.49], [-5.88, 1.46, 15.97], [-7.49, -5.02, 16.35], [-3.41, -1.26, 16.48], [-9.1, 0.74, 16.69], [-5.02, -2.33, 16.84], [-7.49, 1.82, 17.04], [-6.13, -1.95, 17.18], [-4.52, 4.53, 17.56], [-7.27, 1.66, 19.15], [-6.16, 1.92, 19.55], [-4.78, 4.28, 19.49], [-5.02, 2.25, 19.95], [-3.7, -0.81, 19.8], [-8.9, 1.26, 20.29], [-4.81, -1.13, 20.18], [-5.93, -1.42, 20.59], [-8.71, 1.37, 22.44], [-7.51, 1.14, 22.61], [-3.64, 4.97, 22.51], [-6.32, 0.87, 22.74], [-5.36, 3.97, 22.5], [-4.93, 2.1, 22.09], [-3.73, -2.07, 23.02], [-4.81, -1.99, 23.59], [-2.63, 2.03, 46.87], [-6.02, -3.47, 46.39], [-7.35, -0.44, 46.4], [-7.53, -4.29, 46.01], [-8.91, -1.19, 46.02], [-2.9, 0.18, 45.88], [-4.15, 3.03, 45.86], [-7.18, 1.57, 45.59], [-5.72, -1.47, 45.64], [-8.99, -3.1, 45.5], [-10.2, 0.05, 45.34], [-4.08, 1.35, 44.8], [-2.57, -1.66, 45.22], [-5.63, 0.46, 44.65], [-4.15, -2.56, 44.79], [-1.39, 0.75, 44.28], [-2.77, 3.89, 44.3], [-7.92, 1.29, 43.66], [-6.55, -1.92, 43.74], [-9.51, 0.37, 43.49], [-8.16, -2.77, 43.52], [-1.81, -1.28, 43.18], [-3.15, 1.81, 43.09], [-6.42, 0.07, 42.82], [-4.8, -2.86, 42.84], [-8.04, -4.55, 42.54], [-9.33, -1.45, 42.57], [-3.07, -0.0, 42.15], [-4.42, 3.06, 42.15], [-4.67, -0.89, 42.0], [-5.99, 2.15, 41.98], [-3.1, 5.59, 41.44], [-1.74, 2.52, 41.44], [-7.01, -0.19, 40.87], [-5.65, -3.26, 40.87], [-8.59, -1.11, 40.72], [-7.23, -4.18, 40.72], [-3.65, 3.44, 40.35], [-2.28, 0.37, 40.35], [-5.37, -1.26, 40.03], [-6.73, 1.81, 40.03], [-9.82, 0.17, 39.72], [-8.46, -2.9, 39.72], [-2.15, -1.42, 39.35], [-3.51, 1.66, 39.35], [-3.73, -2.34, 39.19], [-5.1, 0.74, 39.19], [-2.19, 4.18, 38.62], [-0.83, 1.1, 38.62], [-6.09, -1.6, 38.06], [-7.46, 1.47, 38.06], [-7.67, -2.53, 37.9], [-9.04, 0.55, 37.9], [-2.73, 2.03, 37.53], [-4.09, 5.1, 37.53], [-4.46, -2.68, 37.22], [-5.82, 0.4, 37.22], [-8.91, -1.24, 36.91], [-7.54, -4.31, 36.91], [-3.96, 3.32, 36.54], [-2.6, 0.24, 36.54], [-5.54, 2.39, 36.38], [-4.18, -0.68, 36.38], [-1.27, 2.76, 35.81], [-2.64, 5.84, 35.81], [-5.18, -3.02, 35.25], [-6.54, 0.06, 35.25], [-6.76, -3.94, 35.09], [-8.12, -0.87, 35.09], [-1.82, 0.61, 34.72], [-3.18, 3.69, 34.72], [-6.27, 2.06, 34.41], [-4.9, -1.02, 34.41], [-7.99, -2.66, 34.09], [-9.35, 0.42, 34.09], [-3.05, 1.9, 33.72], [-1.68, -1.17, 33.72], [-4.63, 0.98, 33.57], [-3.27, -2.09, 33.57], [-8.53, -4.8, 33.0], [-9.9, -1.73, 33.0], [-6.99, 1.72, 32.43], [-5.63, -1.36, 32.43], [-8.57, 0.79, 32.28], [-7.21, -2.28, 32.28], [-3.63, 5.34, 31.91], [-2.26, 2.27, 31.91], [-5.35, 0.64, 31.59], [-3.99, -2.43, 31.59], [-7.08, -4.07, 31.28], [-8.44, -1.0, 31.28], [-2.13, 0.49, 30.91], [-3.49, 3.56, 30.91], [-3.71, -0.44, 30.75], [-5.08, 2.64, 30.75], [-10.34, -0.06, 30.18], [-8.97, -3.14, 30.19], [-6.1, 0.27, 29.66], [-4.73, -2.78, 29.64], [-7.66, -0.62, 29.47], [-6.31, -3.69, 29.47], [-2.69, 3.95, 29.11], [-1.3, 0.85, 29.11], [-4.51, -0.82, 28.75], [-5.86, 2.29, 28.78], [-8.87, 0.68, 28.51], [-7.56, -2.45, 28.47], [-3.92, 5.2, 28.09], [-2.58, 2.11, 28.2], [-2.8, -1.81, 27.91], [-4.17, 1.23, 28.12], [-9.37, -1.46, 27.39], [-8.06, -4.54, 27.35], [-5.21, -1.21, 26.88], [-6.41, 1.96, 26.82], [-6.8, -2.04, 26.55], [-7.98, 1.04, 26.7], [-2.05, 2.31, 26.31], [-3.06, 5.59, 26.24], [-3.6, -2.11, 25.93], [-4.46, 1.26, 26.08], [-8.04, -0.71, 25.78], [-6.58, -3.93, 25.74], [-2.96, 3.75, 25.37], [-1.69, 0.61, 25.36], [-4.62, 3.08, 25.14], [-3.29, -0.18, 25.29], [-9.61, 0.17, 24.76]], "relaxed_positions_A": [[-1.75, 1.43, 6.89], [-8.83, -4.32, 7.12], [-7.57, -2.03, 7.7], [-7.67, -3.89, 7.32], [-9.11, -0.87, 7.64], [-3.41, 1.15, 7.76], [-10.23, -1.21, 7.99], [-3.16, 4.68, 8.43], [-3.21, 1.42, 9.82], [-2.09, 1.14, 10.21], [-6.13, -1.18, 10.41], [-0.97, 0.79, 10.57], [-7.75, -2.3, 10.66], [-7.51, -4.31, 10.91], [-8.85, -1.92, 11.02], [-9.96, -1.6, 11.43], [-4.52, 1.61, 12.89], [-3.41, 1.95, 13.28], [-2.04, 4.33, 13.41], [-2.29, 2.33, 13.61], [-6.38, -0.74, 13.77], [-0.68, 1.26, 13.97], [-7.49, -1.13, 14.1], [-8.61, -1.46, 14.49], [-8.61, -4.69, 15.97], [-4.77, 1.13, 16.35], [-8.85, -1.26, 16.48], [-3.65, 0.74, 16.69], [-2.29, 3.81, 16.84], [-2.04, 1.82, 17.04], [-3.41, 4.2, 17.18], [-7.24, -1.61, 17.56], [-1.7, 1.63, 19.01], [-8.76, -4.24, 19.44], [-7.47, -1.88, 19.59], [-7.65, -3.89, 19.83], [-9.08, -0.77, 19.86], [-3.37, 1.27, 19.96], [-10.25, -1.02, 20.08], [-3.26, 4.97, 20.36], [-2.98, 1.66, 21.94], [-2.05, 1.21, 22.56], [-6.33, -1.42, 22.87], [-1.11, 0.71, 23.2], [-8.08, -2.4, 22.67], [-8.11, -2.99, 24.82], [-9.22, -2.1, 22.91], [-2.19, 4.35, 23.32], [-7.2, 1.43, 6.89], [-6.1, 1.83, 7.12], [-4.85, 4.11, 7.7], [-4.94, 2.26, 7.32], [-3.66, -0.87, 7.64], [-8.86, 1.15, 7.76], [-4.78, -1.21, 7.99], [-5.88, -1.47, 8.43], [-8.66, 1.42, 9.82], [-7.54, 1.14, 10.21], [-3.4, 4.97, 10.41], [-6.42, 0.79, 10.57], [-5.02, 3.85, 10.66], [-4.78, 1.84, 10.91], [-3.4, -1.92, 11.02], [-4.51, -1.6, 11.43], [-7.24, -4.53, 12.89], [-6.13, -4.2, 13.28], [-4.77, -1.82, 13.41], [-7.74, 2.33, 13.61], [-3.65, 5.41, 13.77], [-6.13, 1.26, 13.97], [-2.04, -1.13, 14.1], [-3.16, -1.46, 14.49], [-5.88, 1.46, 15.97], [-7.49, -5.02, 16.35], [-3.41, -1.26, 16.48], [-9.1, 0.74, 16.69], [-5.02, -2.33, 16.84], [-7.49, 1.82, 17.04], [-6.13, -1.95, 17.18], [-4.52, 4.53, 17.56], [-7.25, 1.63, 19.09], [-6.12, 1.95, 19.41], [-4.91, 4.36, 19.51], [-4.99, 2.35, 19.69], [-3.8, -0.68, 19.85], [-8.75, 1.2, 20.33], [-4.88, -1.05, 20.31], [-5.95, -1.39, 20.78], [-8.31, 1.04, 22.32], [-7.16, 0.98, 22.72], [-3.67, 5.06, 22.26], [-6.0, 0.79, 23.16], [-5.3, 3.96, 22.26], [-4.64, 2.17, 22.83], [-3.62, -2.05, 22.89], [-4.6, -2.01, 23.62], [-2.47, 2.03, 46.57], [-5.85, -3.47, 46.09], [-7.19, -0.45, 46.1], [-7.37, -4.29, 45.7], [-8.74, -1.19, 45.71], [-2.73, 0.18, 45.58], [-3.98, 3.02, 45.56], [-7.02, 1.56, 45.29], [-5.56, -1.47, 45.33], [-8.82, -3.11, 45.19], [-10.03, 0.05, 45.03], [-3.91, 1.35, 44.5], [-2.41, -1.66, 44.91], [-5.46, 0.46, 44.35], [-3.98, -2.57, 44.49], [-1.22, 0.74, 43.98], [-2.6, 3.89, 44.0], [-7.76, 1.28, 43.35], [-6.38, -1.93, 43.44], [-9.34, 0.36, 43.19], [-7.99, -2.78, 43.22], [-1.65, -1.28, 42.88], [-2.99, 1.81, 42.78], [-6.25, 0.06, 42.52], [-4.63, -2.87, 42.54], [-7.88, -4.56, 42.24], [-9.16, -1.45, 42.26], [-2.9, -0.01, 41.85], [-4.25, 3.06, 41.85], [-4.5, -0.9, 41.7], [-5.83, 2.15, 41.68], [-2.94, 5.59, 41.13], [-1.57, 2.51, 41.13], [-6.84, -0.19, 40.57], [-5.48, -3.27, 40.57], [-8.42, -1.12, 40.41], [-7.06, -4.19, 40.41], [-3.48, 3.44, 40.04], [-2.12, 0.36, 40.04], [-5.2, -1.27, 39.73], [-6.57, 1.81, 39.73], [-9.65, 0.17, 39.42], [-8.29, -2.91, 39.42], [-1.98, -1.42, 39.05], [-3.35, 1.65, 39.05], [-3.57, -2.34, 38.89], [-4.93, 0.73, 38.89], [-2.02, 4.17, 38.32], [-0.66, 1.1, 38.32], [-5.93, -1.61, 37.76], [-7.29, 1.47, 37.76], [-7.51, -2.53, 37.6], [-8.87, 0.54, 37.6], [-2.56, 2.02, 37.23], [-3.93, 5.1, 37.23], [-4.29, -2.68, 36.92], [-5.65, 0.39, 36.92], [-8.74, -1.25, 36.6], [-7.38, -4.32, 36.6], [-3.79, 3.31, 36.23], [-2.43, 0.24, 36.23], [-5.38, 2.39, 36.08], [-4.01, -0.69, 36.08], [-1.11, 2.76, 35.51], [-2.47, 5.83, 35.51], [-5.01, -3.02, 34.94], [-6.37, 0.05, 34.94], [-6.59, -3.95, 34.79], [-7.95, -0.87, 34.79], [-1.65, 0.61, 34.42], [-3.01, 3.68, 34.42], [-6.1, 2.05, 34.1], [-4.74, -1.02, 34.1], [-7.82, -2.66, 33.79], [-9.19, 0.41, 33.79], [-2.88, 1.89, 33.42], [-1.52, -1.18, 33.42], [-4.46, 0.97, 33.26], [-3.1, -2.1, 33.26], [-8.37, -4.8, 32.7], [-9.73, -1.73, 32.7], [-6.82, 1.71, 32.13], [-5.46, -1.36, 32.13], [-8.4, 0.79, 31.98], [-7.04, -2.29, 31.98], [-3.46, 5.34, 31.6], [-2.1, 2.27, 31.6], [-5.18, 0.64, 31.29], [-3.82, -2.44, 31.29], [-6.91, -4.08, 30.98], [-8.27, -1.0, 30.98], [-1.96, 0.48, 30.61], [-3.33, 3.55, 30.61], [-3.55, -0.44, 30.45], [-4.91, 2.63, 30.45], [-10.17, -0.07, 29.89], [-8.81, -3.14, 29.89], [-5.88, 0.29, 29.31], [-4.52, -2.77, 29.31], [-7.46, -0.61, 29.19], [-6.1, -3.68, 29.19], [-2.55, 3.91, 28.78], [-1.21, 0.83, 28.77], [-4.17, -0.71, 28.47], [-5.58, 2.34, 28.45], [-8.73, 0.64, 28.22], [-7.39, -2.44, 28.2], [-3.76, 5.19, 27.78], [-2.42, 2.12, 27.76], [-2.61, -1.84, 27.58], [-4.01, 1.25, 27.55], [-9.21, -1.47, 27.09], [-7.86, -4.58, 27.13], [-5.0, -1.16, 26.6], [-6.37, 1.99, 26.55], [-6.54, -2.04, 26.42], [-7.9, 1.05, 26.44], [-1.6, 2.5, 25.91], [-2.94, 5.57, 25.94], [-3.43, -2.14, 25.62], [-4.92, 0.77, 25.6], [-7.77, -0.73, 25.42], [-6.44, -3.91, 25.47], [-2.89, 3.74, 25.09], [-1.58, 0.63, 25.15], [-4.46, 2.85, 24.8], [-3.18, -0.11, 25.08], [-9.42, 0.35, 24.35]], "largest_force_eV_per_A": 0.037}, "notes_on_the_results": {"warnings": ["In the slab of ScAlCO, the elements' potentials have shifted from the bulk's by amounts that differ by 0.30 eV, and their mean places its edges.", "ScAlCO's bare levels, and so the dipole, are those of its partly filled plane, and may be far from a real surface's. So may the line-up, where the crystals hardly bond.", "The joined cell has rearranged, moving an atom of Zn in ZnCN₂ by 2.2 Å, and another search could end elsewhere.", "The crystals have begun to react or mix, and the values include that. These atoms have lost at least half of their shortest bonds to their own crystal, and are bonded to the other: 1 Zn of ZnCN₂ (from N to C)."]}, "run_times": ["structure search with the learned potential PET-MAD and D3 (224 atoms): 642 s on 16 vCPUs (Intel Xeon).", "r²SCAN+rVV10 potentials and edges of a bulk crystal in our DFT code, 2 runs (8 to 16 atoms): 5 to 10 s each on 16 vCPUs (AMD EPYC).", "HSE06 band edges of a bulk crystal in our DFT code, 2 runs (8 to 16 atoms): 6 to 15 s each on 16 vCPUs (AMD EPYC).", "r²SCAN+rVV10 relaxation of a slab in our DFT code, 4 runs (96 to 224 atoms): 71 to 2,365 s each on 16 vCPUs (AMD EPYC, Intel Xeon).", "r²SCAN+rVV10 single point of a slab in our DFT code, 3 runs (96 to 224 atoms): 50 to 247 s each on 16 vCPUs (Intel Xeon)."]}